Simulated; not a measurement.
{"series": "On bare Cu₂O(111), HL hands one L to one Cu atom, while the rest of it bonds to an O atom", "what_changes": "the ligand L", "about": "These values are gathered from the members' own records, and the series may have further members that aren't given here. A pair of members is compared in the methods that have both. The methods disagree on it if two put it in opposite orders, each by more than any stated margin, and it's otherwise too close to tell if one is within that margin. Signs are counted likewise. A percentage is null where the mean size is within the margin. Agreement between methods doesn't show that they're right.", "quantities": [{"quantity": "the largest rise on the whole way from the reactants to the products, any desorption included, in eV", "methods_and_checks": ["A model of a step in thermal atomic layer etching. Materials and reagents are varied systematically, so this pair needn't be a known or workable etch. A star marks what is bound to the surface. Each gas is the one written molecule, though some would condense or form dimers, as those of Al and Ga do strongly. Plane-wave PAW DFT on slabs in the DFT code, with no zero-point terms. A learned potential proposed the structures, r²SCAN+rVV10 converged them, and any other method is a single point on those. This sort of step hasn't been checked against measurements on surfaces. RPBE has no dispersion term, so can put a state that dispersion binds, as it does a large adsorbed molecule, far too high. The methods' agreement is therefore also counted without it. A search with twice the effort and another seed led DFT to a highest saddle or a product over 0.1 eV lower in 8 of 28 repeated cases (by up to 1.19 eV), and to another sort of outcome in 3. On bare oxides alone, it found a lower one in 4 of 7."], "members": [{"member": "acac", "note": "O* + Hacac → O–H* + acac*. acac is acetylacetonate. H goes to a bridging O that isn't bonded to that Cu atom. Its own record lists a doubt.", "r²SCAN+rVV10": 0.06, "HSE06-D3(BJ)": -0.02, "rev-vdW-DF2": 0.07, "RPBE": 0.09}, {"member": "hfac", "note": "O* + Hhfac → O–H* + hfac*. hfac is hexafluoroacetylacetonate. H goes to a bridging O that isn't bonded to that Cu atom. No saddle was found on its path. Its own record lists a doubt.", "r²SCAN+rVV10": 0.0}]}, {"quantity": "the reaction energy, in eV", "methods_and_checks": ["A model of a step in thermal atomic layer etching. Materials and reagents are varied systematically, so this pair needn't be a known or workable etch. A star marks what is bound to the surface. Each gas is the one written molecule, though some would condense or form dimers, as those of Al and Ga do strongly. Plane-wave PAW DFT on slabs in the DFT code, with no zero-point terms. A learned potential proposed the structures, r²SCAN+rVV10 converged them, and any other method is a single point on those. This sort of step hasn't been checked against measurements on surfaces. RPBE has no dispersion term, so can put a state that dispersion binds, as it does a large adsorbed molecule, far too high. The methods' agreement is therefore also counted without it. A search with twice the effort and another seed led DFT to a highest saddle or a product over 0.1 eV lower in 8 of 28 repeated cases (by up to 1.19 eV), and to another sort of outcome in 3. On bare oxides alone, it found a lower one in 4 of 7."], "members": [{"member": "acac", "note": "O* + Hacac → O–H* + acac*. acac is acetylacetonate. Its own record lists a doubt.", "r²SCAN+rVV10": -1.41, "HSE06-D3(BJ)": -1.61, "rev-vdW-DF2": -1.17, "RPBE": -0.32}, {"member": "hfac", "note": "O* + Hhfac → O–H* + hfac*. hfac is hexafluoroacetylacetonate. The surface after is in the lowest form that was found with the ligand on that atom, and not the path's own. The surface's own O may have changed sites or bonds in it. r²SCAN+rVV10 chose that product, and in RPBE the path's own is lower. Its own record lists a doubt.", "r²SCAN+rVV10": -1.71, "rev-vdW-DF2": -1.22, "RPBE": -0.04, "HSE06-D3(BJ)": -1.58}], "agreement": {"margin": 0.03, "all methods but RPBE": {"on_each_member's_sign": {"agree": 2, "disagree": 0}, "on_each_pair's_order": {"agree": 0, "disagree": 0, "too_close_to_tell": 1}}, "all methods": {"on_each_member's_sign": {"agree": 2, "disagree": 0}, "on_each_pair's_order": {"agree": 0, "disagree": 1}}, "HSE06-D3(BJ) against r²SCAN+rVV10": {"on_each_member's_sign": {"agree": 2, "disagree": 0}, "on_each_pair's_order": {"agree": 0, "disagree": 0, "too_close_to_tell": 1}, "mean_difference": -0.035, "mean_absolute_difference_as_percent_of_the_mean_size": 10.6, "mean_absolute_difference_in_changes_between_members_as_percent_of_their_mean_size": 110.0}, "rev-vdW-DF2 against r²SCAN+rVV10": {"on_each_member's_sign": {"agree": 2, "disagree": 0}, "on_each_pair's_order": {"agree": 1, "disagree": 0}, "mean_difference": 0.365, "mean_absolute_difference_as_percent_of_the_mean_size": 23.4, "mean_absolute_difference_in_changes_between_members_as_percent_of_their_mean_size": 83.3}, "RPBE against r²SCAN+rVV10": {"on_each_member's_sign": {"agree": 2, "disagree": 0}, "on_each_pair's_order": {"agree": 0, "disagree": 1}, "mean_difference": 1.38, "mean_absolute_difference_as_percent_of_the_mean_size": 88.5, "mean_absolute_difference_in_changes_between_members_as_percent_of_their_mean_size": 193.3}}}]}